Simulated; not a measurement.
{"formula": "Sr2AuO2F", "space_group": "R-3m", "property": "lattice thermal conductivity", "of": {"temperature_K": 300}, "method": {"name": "harmonic phonons by finite displacements in r²SCAN", "program": "Our DFT code for the forces and phonopy 4.13 for the interpolation, with our own scripts for the force constants and sums", "known_error": "In our tests of r²SCAN, 11 of 136 crystals with a measured structure had an imaginary mode, and in 7 crystals whose lowest mode was at 20i to 73i cm⁻¹, VASP's lay within 9 cm⁻¹ of it."}, "notes": ["Wavevectors q are in the reciprocal axes of the conventional cell.", "The values leave out spin–orbit coupling.", "The remaining notes are on the crystal's structure and ground state.", "In our tests on compounds of Rh, Ir, Pd, Pt or Au with oxygen or a halogen, the gap in r²SCAN was typically 30 to 50% narrower than HSE06's, which may itself be too wide.", "With spin–orbit coupling a gap in r²SCAN is usually too narrow, so it needn't be nearer the real one than the gap without."], "values": {"conductivity_W_per_m_K": null}, "structure": {"cell": {"a": 3.995, "c": 24.857}, "sites": [["Sr", "6c", 0, 0, 0.2292], ["Au", "3a", 0, 0, 0], ["O", "6c", 0, 0, 0.0807], ["F", "3b", 0, 0, 0.5]], "relaxed_in": "r²SCAN", "starting_structure": "a guess, made by putting other elements into a structure that a learned potential had relaxed, and scaling its cell"}, "ground_state": {"method": "r²SCAN", "program": "our DFT code", "energy_above_hull_meV_per_atom": 84, "magnetic_order": "none"}, "notes_on_the_results": {"notes": ["No conductivity was calculated, since the Boltzmann equation needs every phonon to be real.", "There are imaginary modes at 2 of the 8 wavevectors that were calculated. The lowest calculated mode is 36i cm⁻¹ at q = (0, 1/2, 1). It has 60% of its kinetic energy on Au, 17% on Sr, 12% on O and 11% on F, and moves the atoms mostly along c. F moves furthest. So the crystal would distort at 0 K, unless zero-point motion prevents it. Heat can make such a structure stable, which harmonic phonons can't show."]}, "run_times": {"this_property": ["Our DFT code, r²SCAN single point, 9 runs (6 atoms, 256 k-points): 15 to 38 s each on 4 vCPUs (Intel Xeon), summing to 2.9 min.", "Our DFT code, r²SCAN single point, 40 runs: from 8 s (12 atoms, 128 k-points) to 2.7 min (24 atoms, 64 k-points) on 16 vCPUs (Intel Xeon), summing to 22 min.", "Our DFT code, r²SCAN DFPT permittivity and Born charges with their ground state (6 atoms, 196 k-points, further k-points of its own for the field's response): 16 s on 16 vCPUs (Intel Xeon).", "phonopy, phonon spectrum and thermal properties from given force constants (6 atoms): 2 s on 4 vCPUs (AMD EPYC).", "phonopy, phonon density of states from given force constants (6 atoms): 2 s on 4 vCPUs (AMD EPYC).", "Together these used 6.1 vCPU-hours."]}}